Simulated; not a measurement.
{"film": "amorphous In–Ga–Zn oxide (In:Ga:Zn = 1:3:6)", "defect": "an added H₂ molecule", "series": "H₂ molecules in amorphous In–Ga–Zn oxide (In:Ga:Zn = 1:3:6), from site to site", "method": "Plane-wave PAW DFT in our DFT code, at the one k-point (¼, ¼, ¼) and at the film's own fixed lattice. r²SCAN found the structures, with the middle of a smooth cutoff at 330 eV in the searches and then at 540 eV. HSE06, DD-PBE0 and HISS are single points at those structures, at 510 eV. DD-PBE0 has 1/ε∞ = 0.288 of exact exchange, by the film's calculated ε∞, and HISS is a double range-separated hybrid. An even number of electrons was relaxed without spin, and then tested for a lower magnetic state in r²SCAN, but in the hybrids only at saddles with a narrow gap. \"HSE06, relaxed\" is no single point, but has each structure converged again in HSE06. At each charge DFT relaxed starting structures about the site, and for a full shell that stayed there a learned potential proposed more. The lowest form at the site was taken, which needn't be the lowest in the cell. Where hops were searched, it then settled, step by step, into any lower minimum that it reaches with its electrons kept, either over less than 0.2 eV or, if that minimum is no hop away, by a way no higher than its lowest hop. Values are for the settled form unless they say otherwise. Only intact H₂ was searched, and a split pair may lie lower. Its turning is treated as a harmonic vibration, which is crude in a wide void. A hop moves an O or H by over 1.5 Å to another site, or changes what an H is bonded to. It keeps any trapped electrons at every minimum and saddle on its way, and in r²SCAN has a barrier back of at least 0.15 eV. Its barrier is r²SCAN's highest saddle over the start, with no zero-point energy or correction for images. Where it has several, those within 0.1 eV of that one were tested too, and some lower ones, as where its prefactor is large. Its rate adds the waiting time over any of them that lengthens the wait by a quarter or more in some method. An untested one may still be the slowest. A rate is along that one way, and counts no time in any minimum but the start. A hop's end may fall further. A single hop may be undone, so these aren't the activation energies of diffusion. Climbing-image nudged elastic bands (NEBs) ran towards the likeliest neighbouring minima. A saddle was sought at each hump, and any that converged was relaxed down both sides, until saddles, or NEBs with no hump, joined the two ends, or a few rounds had run. The lowest hops found are given, with each sort of end in turn. Rates are from harmonic transition-state theory with quantum modes and no thermal expansion, times Skodje and Truhlar's tunnelling factor for a parabolic barrier. A prefactor is one saddle's rate divided by exp(−barrier/kT), so it includes the zero-point energy, which the barrier leaves out. Every method's rate has r²SCAN's prefactor, in which any other mode within 15 cm⁻¹ of zero counts as 15. The modes are the whole cell's, at the lower cutoff. Structures and charges are r²SCAN's. In, Ga and Zn count as bonded to O within 2.65, 2.35 and 2.5 Å, and to H within 2.45, 2.2 and 2.25. A bond to O is broken or made if it passes that by 0.15 Å on both sides. Coordinates are in Å from the O, the vacant site, the H or the middle of two H.", "film's_making": "The film is modelled by 8 cubic, periodic and stoichiometric cells of 154 atoms, with no surface and no hydrogen of their own. A learned potential cooled each from a melt, at 10 K/ps from 1,900 to 700 K, at no pressure. r²SCAN relaxed the cells to zero pressure, though a cube keeps a shear stress of about 1 GPa, and aged them: it put a vacancy (neutral, and +2) or a proton at each O, or a hydride beside each metal atom, relaxed, undid that and relaxed again, and kept any form that was over 0.04 eV lower with no O–O or metal–metal bond. A wider search can still find lower ones. A sputtered or ALD film isn't made so, and its structure may differ.", "known_errors": "At 34 sites r²SCAN's search was repeated with twice the effort and another seed. Of their 50 lowest barriers, 37 stayed within 0.05 eV. The rest moved by a median of 24%, and three several-fold, mostly as the defect began in another form. At the full cutoff and with opposite finite differences, 12 hops' r²SCAN prefactors moved by 0.08 of a decade (root mean square; 20%), but the harmonic approximation itself wasn't tested. Converged again in cells eight times as large, in r²SCAN at the lower cutoff, 61 barriers moved by 0.10 eV (root mean square; 12% of their mean), and most where the defect rearranges the film widely. Nine more had saddles whose filled level lay over r²SCAN's conduction edge or within 0.3 eV of it, and at least four of those ionised. Even with their electrons kept at the defect, the nine fell by 25% on average (17% in HSE06 at those structures), and two by over 75%. At the same structures, 31 r²SCAN barriers differed in VASP by 0.05 eV (root mean square; 6%). Against the RPA at the same structures, 36 barriers of defects with H were on average 12% lower in r²SCAN, and 7 to 8% in HSE06 and DD-PBE0, while HISS's scattered by 12%. For 24 of bare vacancies, the root mean square difference was 5% in HSE06 and DD-PBE0, 10% in r²SCAN and 14% in HISS.", "lab_check": "We found no measured barrier or rate that is known to be this defect's, so these values are unchecked. Models of films' anneals and transistors' drift that were built on like calculations have missed their tests against measurements.", "cell": {"atoms": "In7 Ga21 Zn42 O84", "side_Å": 12.48, "film's_density_g/cm³": 5.44}, "site": "cell 8, site 103, an O that was chosen beside its cell's widest void", "charges": [{"charge": "0", "start": {"hydrogen_is": "H₂", "hydrogen": [{"nearest_O_Å": 2.413, "other_H_Å": 0.743, "Bader_charge_e": 0.0}, {"nearest_O_Å": 2.564, "other_H_Å": 0.743, "Bader_charge_e": -0.01}]}, "search": "33 relaxations at neighbouring places, 26 NEBs and 30 saddles", "hops": [{"hop": "H₂ moves to another place", "saddles_on_the_way": 1, "H_moves_Å": [5.66, 5.81], "film's_change": {"furthest_move": "O by 0.14 Å"}, "saddle": {"its_unstable_mode_moves_most": "H", "hydrogen": [{"nearest_O_Å": 1.944, "its_metals": "Zn at 2.03 Å (4 O)", "other_H_Å": 0.754, "Bader_charge_e": 0.1}, {"nearest_O_Å": 2.092, "its_metals": "Zn at 2.05 Å (4 O), Zn at 2.19 Å (4 O)", "other_H_Å": 0.754, "Bader_charge_e": -0.11}], "atoms_within_3.5_Å_of_the_moving_H_xyz": "H 0.00 0.00 0.00; H 0.38 0.47 -0.44; Zn 1.40 0.75 1.30; O -0.80 -1.65 -1.00; Zn -2.06 -0.18 -0.71; Zn 0.30 -2.19 0.65; O 1.83 -1.09 1.25; O 1.29 2.17 -0.15; O -1.44 1.63 -1.42; Ga -0.32 2.85 -0.67; Zn 0.20 -1.41 -2.64; O 0.53 1.13 3.03; O -3.26 0.54 0.71; Zn 2.91 -1.74 -0.42", "imaginary_wavenumber_cm⁻¹": 363}, "end": {"hydrogen_is": "H₂", "hydrogen": [{"nearest_O_Å": 2.516, "other_H_Å": 0.755, "Bader_charge_e": -0.1}, {"nearest_O_Å": 2.163, "other_H_Å": 0.755, "Bader_charge_e": 0.07}]}, "end_over_the_start_eV": {"r²SCAN": 0.16, "HSE06": 0.15, "DD-PBE0": 0.15, "HISS": 0.15, "HSE06, relaxed": 0.16}, "barrier_eV": {"r²SCAN": 0.8, "HSE06": 0.79, "DD-PBE0": 0.78, "HISS": 0.79, "HSE06, relaxed": 0.78}, "barrier's_range_across_methods": {"eV": 0.02, "percent_of_their_mean": 2}, "zero-point_change_eV": 0.05, "rates": {"100 °C": {"prefactor_THz": 0.38, "log10_of_the_rate_per_second": {"r²SCAN": 0.8, "HSE06": 1.0, "DD-PBE0": 1.0, "HISS": 0.8, "HSE06, relaxed": 1.0}, "range_in_decades": 0.2, "H's_rate_over_D's": 1.2}, "250 °C": {"prefactor_THz": 0.46, "log10_of_the_rate_per_second": {"r²SCAN": 4.0, "HSE06": 4.1, "DD-PBE0": 4.1, "HISS": 4.0, "HSE06, relaxed": 4.1}, "range_in_decades": 0.2, "H's_rate_over_D's": 1.3}, "400 °C": {"prefactor_THz": 0.49, "log10_of_the_rate_per_second": {"r²SCAN": 5.7, "HSE06": 5.8, "DD-PBE0": 5.8, "HISS": 5.7, "HSE06, relaxed": 5.8}, "range_in_decades": 0.1, "H's_rate_over_D's": 1.3}}}, {"hop": "H₂ moves to another place", "saddles_on_the_way": 1, "H_moves_Å": [3.41, 4.28], "film's_change": {"furthest_move": "O by 0.24 Å"}, "saddle": {"its_unstable_mode_moves_most": "H", "hydrogen": [{"nearest_O_Å": 1.862, "other_H_Å": 0.759, "Bader_charge_e": -0.03}, {"nearest_O_Å": 1.825, "its_metals": "Zn at 2.13 Å (4 O)", "other_H_Å": 0.759, "Bader_charge_e": -0.01}], "atoms_within_3.5_Å_of_the_moving_H_xyz": "H 0.00 0.00 0.00; H -0.40 0.18 -0.62; O 1.42 -0.34 1.10; Zn 1.58 1.43 0.15; Zn 0.15 -1.91 1.27; O -1.76 0.50 -1.85; O -1.72 -1.87 0.90; Zn -1.11 2.25 -1.34; In -2.76 -0.77 -0.52; O 0.93 2.49 -1.50; Zn 2.88 -1.16 0.06; In -0.55 -0.34 -3.34; O -1.48 3.03 0.49", "imaginary_wavenumber_cm⁻¹": 338}, "end": {"hydrogen_is": "H₂", "hydrogen": [{"nearest_O_Å": 2.228, "other_H_Å": 0.751, "Bader_charge_e": -0.02}, {"nearest_O_Å": 2.1, "its_metals": "In at 2.43 Å (5 O)", "other_H_Å": 0.751, "Bader_charge_e": -0.01}]}, "end_over_the_start_eV": {"r²SCAN": 0.45, "HSE06": 0.42, "DD-PBE0": 0.4, "HISS": 0.38, "HSE06, relaxed": 0.42}, "barrier_eV": {"r²SCAN": 0.95, "HSE06": 0.92, "DD-PBE0": 0.92, "HISS": 0.94, "HSE06, relaxed": 0.93}, "barrier's_range_across_methods": {"eV": 0.03, "percent_of_their_mean": 3}, "zero-point_change_eV": 0.06, "rates": {"100 °C": {"prefactor_THz": 0.12, "log10_of_the_rate_per_second": {"r²SCAN": -1.7, "HSE06": -1.4, "DD-PBE0": -1.4, "HISS": -1.6, "HSE06, relaxed": -1.4}, "range_in_decades": 0.3, "H's_rate_over_D's": 1.3}, "250 °C": {"prefactor_THz": 0.14, "log10_of_the_rate_per_second": {"r²SCAN": 2.0, "HSE06": 2.2, "DD-PBE0": 2.2, "HISS": 2.1, "HSE06, relaxed": 2.2}, "range_in_decades": 0.2, "H's_rate_over_D's": 1.4}, "400 °C": {"prefactor_THz": 0.14, "log10_of_the_rate_per_second": {"r²SCAN": 4.1, "HSE06": 4.2, "DD-PBE0": 4.2, "HISS": 4.1, "HSE06, relaxed": 4.2}, "range_in_decades": 0.2, "H's_rate_over_D's": 1.4}}}, {"hop": "from H₂ to one H on metal and a hydroxyl", "saddles_on_the_way": 1, "H_moves_Å": [0.37, 1.25], "film's_change": {"furthest_move": "Ga by 1.18 Å", "move_over_0.5_Å": "1 Ga, 2 Zn and 1 O", "bonds_broken": "1 Ga–O and 1 Zn–O", "bonds_made": "2 Zn–O"}, "saddle": {"its_unstable_mode_moves_most": "H", "hydrogen": [{"nearest_O_Å": 2.229, "its_metals": "Ga at 1.88 Å (4 O)", "other_H_Å": 1.04, "Bader_charge_e": -0.45}, {"nearest_O_Å": 1.201, "next_O_Å": 2.59, "between_those_O_Å": 3.06, "nearest_O's_metals": "Zn at 1.92 Å (3 O), Zn at 1.98 Å (4 O), In at 2.17 Å (5 O)", "other_H_Å": 1.04, "Bader_charge_e": 0.44}], "atoms_within_3.5_Å_of_the_moving_H_xyz": "H 0.00 0.00 0.00; H 0.14 1.02 0.16; O -0.12 -1.12 -0.42; Zn 1.81 -1.52 -0.53; In -1.17 -0.40 -2.18; O -2.07 1.16 -1.04; Ga -1.07 2.42 -0.16; Zn -0.45 -2.60 0.76; O -2.33 0.07 1.62; O 0.30 0.45 2.95; O 2.93 0.04 -0.73; Ga -1.25 1.26 2.47; O 0.38 0.66 -3.05; O 2.13 -1.93 1.38; Ga -3.32 -0.08 0.06; O -0.88 2.85 1.61; O -2.93 -1.31 -1.38", "imaginary_wavenumber_cm⁻¹": 809}, "end": {"hydrogen_is": "one H on metal and a hydroxyl", "hydrogen": [{"nearest_O_Å": 2.523, "its_metals": "Ga at 1.57 Å (3 O)", "other_H_Å": 1.674, "Bader_charge_e": -0.41}, {"nearest_O_Å": 0.98, "next_O_Å": 2.58, "between_those_O_Å": 3.01, "nearest_O's_metals": "Zn at 2.02 Å (4 O), Zn at 2.03 Å (4 O), In at 2.23 Å (5 O)", "other_H_Å": 1.674, "Bader_charge_e": 0.58}]}, "end_over_the_start_eV": {"r²SCAN": 0.57, "HSE06": 0.52, "DD-PBE0": 0.53, "HISS": 0.61, "HSE06, relaxed": 0.52}, "barrier_eV": {"r²SCAN": 1.07, "HSE06": 1.08, "DD-PBE0": 1.1, "HISS": 1.24, "HSE06, relaxed": 1.08}, "barrier's_range_across_methods": {"eV": 0.17, "percent_of_their_mean": 16}, "zero-point_change_eV": -0.01, "rates": {"100 °C": {"prefactor_THz": 3.6, "log10_of_the_rate_per_second": {"r²SCAN": -1.8, "HSE06": -2.0, "DD-PBE0": -2.3, "HISS": -4.2, "HSE06, relaxed": -2.0}, "range_in_decades": 2.4, "H's_rate_over_D's": 2.8}, "250 °C": {"prefactor_THz": 1.6, "log10_of_the_rate_per_second": {"r²SCAN": 1.9, "HSE06": 1.8, "DD-PBE0": 1.6, "HISS": 0.3, "HSE06, relaxed": 1.8}, "range_in_decades": 1.7, "H's_rate_over_D's": 2.4}, "400 °C": {"prefactor_THz": 1.0, "log10_of_the_rate_per_second": {"r²SCAN": 4.0, "HSE06": 3.9, "DD-PBE0": 3.8, "HISS": 2.7, "HSE06, relaxed": 3.9}, "range_in_decades": 1.3, "H's_rate_over_D's": 2.2}}}]}], "note_on_the_runs": "A run of rough relaxations has up to four, with the time of all and the steps of the longest.", "run_times": ["rough r²SCAN relaxations of a search, in our DFT code, 9 runs (156 atoms): 48 to 512 s each on 8 vCPUs (AMD EPYC, Intel Xeon).", "rough r²SCAN bands, with their saddles and descents, in our DFT code, 26 runs (156 atoms): 57 to 1,571 s each on 8 vCPUs (AMD EPYC, Intel Xeon).", "r²SCAN saddle search and single point, in our DFT code, 3 runs (156 atoms): 190 to 279 s each on 8 vCPUs (AMD EPYC, Intel Xeon).", "single points in HSE06, DD-PBE0, HISS, with the search for lower states, in our DFT code, 6 runs (156 atoms): 597 to 1,205 s each on 16 vCPUs (AMD EPYC, Intel Xeon).", "HSE06 saddle search and single point, in our DFT code, 3 runs (156 atoms): 414 to 1,315 s each on 16 vCPUs (AMD EPYC, Intel Xeon).", "r²SCAN relaxation and single point, in our DFT code, 3 runs (156 atoms): 137 to 254 s each on 8 vCPUs (AMD EPYC, Intel Xeon).", "HSE06 relaxation and single point, in our DFT code, 3 runs (156 atoms): 332 to 589 s each on 16 vCPUs (AMD EPYC, Intel Xeon).", "the whole cell's rough r²SCAN force constants, by finite differences, in our DFT code, 4 runs (156 atoms): 8,128 to 15,593 s each on 4 vCPUs (AMD EPYC, Intel Xeon)."]}